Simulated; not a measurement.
{"property": "segregation of a dopant, solute or vacancy to a planar fault", "host": "ZnO", "host_structure": "wurtzite", "fault": "inversion domain boundary of the type IDB* on (1 0 -1 0)", "guest": "Mg on a site of Zn, neutral", "series": ["Guests on sites of Zn at the inversion domain boundary of the type IDB* on (1 0 -1 0) in wurtzite ZnO"], "definition": "A segregation energy is that of the cell with the guest at a site, less that with it at the reference, 7.5 Å from the fault's middle. A negative one means that the fault binds the guest. The two elements change places across the boundary, and one side is shifted by c/2, so that as built no like atoms bond. The record is for this charge alone, which needn't be the stable one.", "method": "r²SCAN, with plane waves and PAW, in a fixed periodic cell of 288 sites, in which the faults lie 17 Å apart and the guest 9.7 Å from its images. The learned potential PET-MAD, which knows no charge, relaxed 24 starts, with the guest or its neighbours pushed off each site. r²SCAN relaxed every atom, from each ideal site, shaken and without symmetry. The plane waves faded out smoothly about a cutoff of 540 eV, with Gaussian smearing of 0.01 eV, and energies are taken to zero width. The k-mesh was 2×2×1, shifted off Γ. The DFT code's search for lower electronic states ran on each final structure, and included magnetic ones. HSE06 and PBEsol repeated the main sites as single points on r²SCAN's structures, at 510 and 510 eV. The structures were scaled by 0.999 for PBEsol, which brings the pure host to that functional's own volume. There is no spin–orbit coupling, and no vibration or temperature. Neighbours are listed out to 2.40 Å, or to 1.22 times the nearest one's distance if that is more.", "known_errors": "No segregation energy has been checked against a measurement. Wider or longer cells moved ten guests' energies by 0.003 eV (3%) on average, and at most by 0.019. A search with about three times the starts, and harder shakes, changed one of 32 cases drawn at random by over 0.01 eV: an interstitial H, by 0.08. None of those guests had a lone pair.", "segregation_energy_on_the_site_nearest_the_fault's_middle_eV": {"r2SCAN": -0.005, "HSE06": -0.005, "PBEsol": -0.006}, "agreement": "Every method is within 0.01 of zero.", "lowest_site_near_the_fault": {"height_ang": -1.89, "segregation_energy_eV": {"r2SCAN": -0.017, "HSE06": -0.015, "PBEsol": -0.012}}, "sites": [{"height_ang": -0.99, "segregation_energy_eV": {"r2SCAN": -0.005, "HSE06": -0.005, "PBEsol": -0.006}, "r2SCAN": {"without_the_guest": {"neighbours_ang": "2 O at 1.951, 1 O at 1.969, 1 O at 2.029", "bader_charge_e": 1.29}, "neighbours_ang": "2 O at 1.951, 1 O at 1.959, 1 O at 1.997", "move_off_the_site_ang": 0.01, "bader_charge_e": 1.74, "gap_on_a_mesh_that_misses_the_band_edges_eV": 2.12}}, {"height_ang": -1.89, "segregation_energy_eV": {"r2SCAN": -0.017, "HSE06": -0.015, "PBEsol": -0.012}, "r2SCAN": {"without_the_guest": {"neighbours_ang": "2 O at 1.952, 2 O at 1.980", "bader_charge_e": 1.3}, "neighbours_ang": "2 O at 1.946, 2 O at 1.966", "move_off_the_site_ang": 0.0, "bader_charge_e": 1.74, "gap_on_a_mesh_that_misses_the_band_edges_eV": 2.12}}, {"height_ang": -3.77, "segregation_energy_eV": {"r2SCAN": -0.002}, "r2SCAN": {"without_the_guest": {"neighbours_ang": "2 O at 1.969, 2 O at 1.976", "bader_charge_e": 1.29}, "neighbours_ang": "2 O at 1.959, 2 O at 1.966", "move_off_the_site_ang": 0.01, "bader_charge_e": 1.74, "gap_on_a_mesh_that_misses_the_band_edges_eV": 2.12}}, {"height_ang": -4.7, "segregation_energy_eV": {"r2SCAN": 0.0}, "r2SCAN": {"without_the_guest": {"neighbours_ang": "3 O at 1.970, 1 O at 1.979", "bader_charge_e": 1.29}, "neighbours_ang": "3 O at 1.961, 1 O at 1.970", "move_off_the_site_ang": 0.01, "bader_charge_e": 1.74, "gap_on_a_mesh_that_misses_the_band_edges_eV": 2.12}}, {"height_ang": -6.57, "segregation_energy_eV": {"r2SCAN": 0.0}, "r2SCAN": {"without_the_guest": {"neighbours_ang": "3 O at 1.970, 1 O at 1.978", "bader_charge_e": 1.29}, "neighbours_ang": "3 O at 1.961, 1 O at 1.970", "move_off_the_site_ang": 0.01, "bader_charge_e": 1.74, "gap_on_a_mesh_that_misses_the_band_edges_eV": 2.12}}, {"height_ang": -7.5, "role": "the reference", "stands_at_eV": 0.0, "r2SCAN": {"without_the_guest": {"neighbours_ang": "3 O at 1.970, 1 O at 1.979", "bader_charge_e": 1.29}, "neighbours_ang": "3 O at 1.961, 1 O at 1.970", "move_off_the_site_ang": 0.01, "bader_charge_e": 1.74, "gap_on_a_mesh_that_misses_the_band_edges_eV": 2.12}}], "relaxation_volume_at_the_reference_from_the_cell's_pressure_r2SCAN_ang3": 0.0, "clean_fault_r2SCAN": {"energy_mJ_per_m2": 167, "expansion_along_the_normal_ang": 0.059, "volume_for_each_site_ang3": 11.85}, "perfect_crystal_r2SCAN": {"space_group": "P6_3mc (186)", "unstrained_cell_to_which_the_indices_refer": {"a_ang": 3.236, "b_ang": 3.236, "c_ang": 5.212, "alpha": 90.0, "beta": 90.0, "gamma": 120.0}, "bulk_modulus_at_fixed_shape_and_sites_GPa": 150, "unstrained_gap_eV": 1.26}, "structures_r2SCAN": {"about": "The atoms are those nearest the guest, in Å from it, with z along the fault's normal.", "cell_ang": [[9.707, 0.0, 0.0], [0.0, 10.423, 0.0], [0.0, 0.0, 33.743]], "at_a_height_of_-0.99_ang": ["Mg 0.000 0.000 0.000", "O -1.615 0.593 -0.919", "O 1.615 0.593 -0.919", "O 0.000 0.055 1.958", "O 0.000 -1.997 -0.001", "Zn 0.000 -1.977 1.973", "O 0.000 3.152 0.011", "Zn -1.628 2.572 -0.911", "Zn 1.628 2.572 -0.912", "Zn -1.611 -2.637 -0.901", "Zn 1.611 -2.637 -0.901", "Zn -1.624 -0.037 -2.788", "Zn 1.624 -0.037 -2.788", "Zn 3.236 -0.001 -0.014", "Zn -3.236 -0.001 -0.014", "Zn -1.615 0.642 2.877", "Zn 1.615 0.642 2.877"], "at_the_reference": ["Mg 0.000 0.000 0.000", "O 1.613 0.614 0.931", "O 0.000 0.614 -1.863", "O -1.613 0.614 0.931", "O 0.000 -1.970 -0.001", "Zn 1.626 2.592 0.936", "Zn -1.626 2.592 0.936", "Zn 0.000 2.592 -1.880", "O 0.000 3.208 -0.002", "Zn 1.611 -2.620 0.927", "Zn -1.611 -2.620 0.927", "Zn 0.000 -2.619 -1.862", "Zn 1.614 -0.007 -2.805", "Zn 3.236 -0.007 0.007", "Zn -3.236 -0.007 0.007", "Zn -1.613 -0.007 -2.805", "Zn 1.623 -0.005 2.802", "Zn -1.624 -0.005 2.802"]}, "run_times": ["r²SCAN relaxation of the perfect crystal, in the DFT code (4 atoms): 13 s on 8 vCPUs (AMD EPYC).", "a search of a boundary's structures on the learned potential PET-MAD (48 atoms): 48 s on 16 vCPUs (Intel Xeon).", "r²SCAN relaxation of a fault, with single points of it and of the perfect crystal, in the DFT code (48 atoms): 242 s on 16 vCPUs (AMD EPYC).", "a search of a guest's sites and forms on the learned potential PET-MAD (288 atoms): 135 s on 16 vCPUs (Intel Xeon).", "r²SCAN runs of the wide cell without a guest, in the DFT code, 2 runs (288 atoms): 70 to 182 s each on 16 vCPUs (AMD EPYC, Intel Xeon).", "r²SCAN relaxation and single point of a guest at one site, in the DFT code, 6 runs (288 atoms): 1,035 to 2,474 s each on 16 vCPUs (Intel Xeon).", "HSE06 single points on r²SCAN's structures, in the DFT code (288 atoms): 120 s on one H100.", "PBEsol search for the perfect crystal's volume, in the DFT code (4 atoms): 4 s on 8 vCPUs (AMD EPYC).", "PBEsol single points on r²SCAN's structures, in the DFT code, 3 runs (288 atoms): 515 to 591 s each on 16 vCPUs (AMD EPYC 9755, Intel Xeon)."]}